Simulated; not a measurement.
{"reaction": "RuCl2(CO)3 + H → RuCl(CO)3 + HCl", "what": "Abstraction in the gas: H takes Cl from Ru.", "about": "One reaction of two uncharged molecules in the gas. The first is a precursor for atomic layer or chemical vapour deposition, a fragment of one or the product of its earlier exchanges, and the other a co-reactant, etchant, by-product or radical that it may meet. Such reactions run where doses overlap, and are only analogues of those on a surface. The reaction was listed by rule, so the same pair may react faster in another way, and its molecules may never have been made. Each is taken as a monomer, though some, such as BH3 and many of Al's, dimerise. Formulas show which atoms are joined, and no multiple bonds.", "method": {"program": "PySCF 2.15.1, in Gaussian basis sets with density fitting. Elements beyond Kr have scalar-relativistic core potentials, and lighter ones no relativity.", "search": "The learned potential OrbMol-v2 searched each molecule's shapes, conformers and spins. It sought the path from random guesses with the bonds half made, and by drawing the free molecules together, and followed each saddle down on both sides. Isomers of one complex are taken to interconvert freely.", "structures": "The lowest few forms of each molecule and the lowest path's saddles were relaxed in ωB97X-D3(BJ), in def2-TZVP with def2-SVP on C and H. So were that path's intermediates, and the reactants' complex and the deepest one where the potential binds them by over 34 kJ/mol, in one whole spin. That functional also gave the harmonic vibrations (by finite differences), the dipoles, the Mayer bond orders and the Hirshfeld charges, whose free atoms are spherical, spin-restricted Hartree–Fock ones.", "energies": "Single points on those structures in def2-TZVPD, with no counterpoise correction. ωB97M-V is the main method, and each molecule has the spin that is lowest in it. Open shells are unrestricted, and so is a singlet saddle, pair's complex or molecule with a partly filled d shell, where ωB97X-D3(BJ) finds that lower. Those states were tested for stability only in that functional, from which the others start. The d⁰ molecules of Cr, Ru and Os were tested too, unless a doubt says otherwise, but are taken as open shells only where all four functionals prefer that by 8 kJ/mol or more, since exact exchange favours it. Other singlet molecules are restricted and untested. r²SCAN has no exact exchange, and usually puts barriers too low. Spin–orbit coupling is left out, but for the levels of free O, OH and halogen atoms, which are from separate first-order PBE0 runs in our DFT code.", "CCSD(T)": "On restricted Hartree–Fock orbitals with a frozen core, in def2-TZVPP, plus MP2's change on going to def2-QZVPP. It isn't extrapolated to a complete basis. Transition metals' outer s and p shells, and the d shells of Ga to Br and In to I, are correlated in these valence bases with no counterpoise correction, which overbinds their saddles and complexes (by up to 26 kJ/mol, or 39%, in a few tests in MP2).", "thermal_terms": "Ideal gases at 1 bar, of rigid rotors with unscaled harmonic vibrations, each in one conformer. The entropy of modes under about 100 cm⁻¹ is damped by Grimme's formula. All the methods share these terms.", "rates": "Transition-state theory from the free reactants over each saddle, with Eckart's tunnelling. That is in series with their meeting, as hard spheres 5 Å across, and with the products' parting, by detailed balance with such a meeting (or for a single product, with its falling apart at kT/h). They're forward rates, in the limit of high pressure, with any complex in a steady state. An error of 10 kJ/mol changes one eightfold at 300 °C. The shared entropies' error can be tenfold too, and isn't in the spread."}, "known_errors": ["Against measurements on small molecules, ωB97M-V missed three of our five marks. Its reaction enthalpies are off by 7 kJ/mol on average (8%) in 27 cases with no transition metal, which passed, and by 20 (24%) in 14 with one, which missed. Its 16 rates of abstraction are off threefold on average, which passed. Its 12 other rates are off twentyfold, and their changes between like cases by 106%, which missed. The worst are its only two of transition metals: Ti(NMe2)4 with NH3 is ten million times too slow, for no known reason, and Fe(CO)4 with H2, which changes spin, 20,000 times too fast. Its 20 activation energies are off by 7 kJ/mol (42%), which missed. In that order CCSD(T), which lacks that Ti case, is off by 6%, 16%, elevenfold, eightfold and 21%. Four more cases have no calculated rate. Nearly all the rates are of silanes and germanes, and none is of Mo, W, Ru, Rh or Ir, nor of an exchange between centres, a silylation, an addition to an oxo or a transfer of O.", "In 47 random cases with a rate, most of them small, a separate search from other random starts gave one over ten times higher in 1 (2%), by 300,000 times, and over ten times lower in 2.", "DFT refines only the potential's lowest saddle for a stage, unless that fails. "], "molecules": {"RuCl2(CO)3": {"spin": "singlet", "reacting_bonds": ["Ru–Cl 2.31 Å, order 0.95"], "charges_e": ["Ru +0.39"], "dipole_D": 5.61, "symmetry_number": 1}, "H": {"spin": "doublet", "dipole_D": 0.0, "symmetry_number": 1}, "RuCl(CO)3": {"spin": "doublet", "charges_e": ["Ru +0.29"], "dipole_D": 3.33, "symmetry_number": 2}, "HCl": {"spin": "singlet", "reacting_bonds": ["H–Cl 1.28 Å, order 0.99"], "dipole_D": 1.26, "symmetry_number": 1}}, "reaction_enthalpy_at_298_K_kJ_mol": {"ωB97M-V": -146.9, "PW6B95-D3(BJ)": -139.9, "PBE0-D3(BJ)": -128.9, "r²SCAN-D4": -112.7, "CCSD(T)": -137.1, "range": "34.2 kJ/mol, 26% of their mean size", "signs": "agree"}, "of_which_zero_point_kJ_mol": 11.1, "reaction_entropy_at_298_K_J_mol_K": 45.8, "ωB97M-V_reaction_free_energy_at_1_bar_kJ_mol": {"100 °C": -164.0, "200 °C": -168.4, "300 °C": -172.4, "400 °C": -176.3}, "paths": [{"whole_spin": "doublet", "tries": 264, "path": "The lowest that one search found. A lower one may exist.", "another_search": "Those tries were in two searches, and the other's path is 0.0 powers of ten slower at 300 °C in ωB97M-V.", "stages": [{"saddle_between": "the reactants' complex and the products' complex, by descents in DFT", "imaginary_mode_cm-1": "618i", "enthalpy_over_the_free_reactants_at_298_K_kJ_mol": {"ωB97M-V": -102.5, "PW6B95-D3(BJ)": -94.8, "PBE0-D3(BJ)": -93.0, "r²SCAN-D4": -96.5, "CCSD(T)": -104.6, "range": "11.6 kJ/mol, 12% of their mean size", "signs": "agree"}, "of_which_zero_point_kJ_mol": 12.4, "entropy_at_298_K_J_mol_K": -97.8, "parting": ["Ru–Cl 2.48 Å, order 0.74"], "forming": ["H–Cl 1.80 Å, order 0.27"], "other_bonds_between_the_two": ["Ru–H 1.62 Å, order 0.61"], "charge_on_the_first_reactants_atoms_e": -0.03, "spin_on_them": 1.0, "structure_Å": "Ru 0.00 0.00 0.00; C 0.11 1.62 1.13; O 0.14 2.57 1.74; C 1.16 -0.99 1.11; O 1.86 -1.59 1.78; C -0.19 -1.46 -1.32; O -0.33 -2.26 -2.11; Cl -0.09 1.46 -1.83; Cl -2.42 -0.17 0.50; H -0.86 -0.80 1.12"}], "lowest_complexes_found": [{"what": "the products' complex", "enthalpy_over_the_free_reactants_at_298_K_kJ_mol": {"ωB97M-V": -186.4, "PW6B95-D3(BJ)": -178.2, "PBE0-D3(BJ)": -170.3, "r²SCAN-D4": -157.5, "range": "28.9 kJ/mol, 17% of their mean size", "signs": "agree"}, "entropy_at_298_K_J_mol_K": -85.3, "parting": ["Ru–Cl 2.74 Å, order 0.33"], "forming": ["H–Cl 1.31 Å, order 0.87"], "charge_on_the_first_reactants_atoms_e": -0.12, "spin_on_them": 1.0}, {"what": "an intermediate with both the old and the new bonds, off the path that was found", "enthalpy_over_the_free_reactants_at_298_K_kJ_mol": {"ωB97M-V": -179.1, "PW6B95-D3(BJ)": -175.2, "PBE0-D3(BJ)": -175.7, "r²SCAN-D4": -171.7, "range": "7.4 kJ/mol, 4% of their mean size", "signs": "agree"}, "entropy_at_298_K_J_mol_K": -84.4, "parting": ["Ru–Cl 2.53 Å, order 0.43"], "forming": ["H–Cl 1.34 Å, order 0.80"], "other_bonds_between_the_two": ["Cl–H 2.00 Å, order 0.17"], "charge_on_the_first_reactants_atoms_e": -0.11, "spin_on_them": 1.0}, {"what": "the reactants' complex", "enthalpy_over_the_free_reactants_at_298_K_kJ_mol": {"ωB97M-V": -149.8, "PW6B95-D3(BJ)": -132.3, "PBE0-D3(BJ)": -119.9, "r²SCAN-D4": -121.0, "range": "29.9 kJ/mol, 23% of their mean size", "signs": "agree"}, "entropy_at_298_K_J_mol_K": -94.9, "parting": ["Ru–Cl 2.31 Å, order 1.01"], "forming": ["H–Cl 2.80 Å, order 0.00"], "other_bonds_between_the_two": ["Ru–H 1.59 Å, order 0.88"], "charge_on_the_first_reactants_atoms_e": 0.06, "spin_on_them": 1.0}]}], "rates": {"°C": [100, 200, 300, 400], "log10_rate_constant_cm3_per_molecule_and_s": {"ωB97M-V": [-8.7, -8.6, -8.6, -8.5], "PW6B95-D3(BJ)": [-8.7, -8.6, -8.6, -8.5], "PBE0-D3(BJ)": [-8.7, -8.6, -8.6, -8.5], "r²SCAN-D4": [-8.7, -8.6, -8.6, -8.5], "CCSD(T)": [-8.7, -8.6, -8.6, -8.5], "range": [0.0, 0.0, 0.0, 0.0]}, "ωB97M-V_log10_chance_per_collision": [0.0, 0.0, 0.0, 0.0], "ωB97M-V_limited_at_300_°C_by": "the reactants' meeting, so this is only a ceiling, and the need to line up can make the real rate far lower", "ωB97M-V_tunnelling_factor_at_the_highest_saddle": [1.0, 1.0, 1.0, 1.0]}, "doubts": ["Some of these results are doubtful; see the notes after them."], "notes_on_the_results": {"doubts": ["Its highest saddle lies below the free reactants in electronic energy, where transition-state theory overstates the rate. No barrier was sought on the way into the complex before it."]}, "run_times": ["search over shapes, conformers and spins, with the learned potential OrbMol-v2, 3 runs (2 to 9 atoms): 10 to 33 s each on 4 vCPUs (AMD EPYC, Intel Xeon).", "ωB97X-D3(BJ) relaxations and vibrations, and single points in four functionals, in PySCF (9 atoms): 884 s on 8 vCPUs (AMD EPYC).", "ωB97X-D3(BJ) relaxations and vibrations, and single points in four functionals, in PySCF, 2 runs (1 to 2 atoms): 3 to 8 s each on 4 vCPUs (AMD EPYC).", "ωB97X-D3(BJ) relaxations and vibrations, and single points in four functionals, in PySCF (8 atoms): 3,741 s on 16 vCPUs (AMD EPYC).", "search for a reaction's path, with the learned potential OrbMol-v2, 2 runs (10 atoms): 335 to 490 s each on 16 vCPUs (AMD EPYC).", "ωB97X-D3(BJ) saddle search and vibrations, and single points in four functionals, in PySCF, 2 runs (10 atoms): 3,674 to 4,526 s each on 8 vCPUs (AMD EPYC, Intel Xeon).", "ωB97X-D3(BJ) relaxation of a complex, its vibrations, and single points in four functionals, in PySCF, 4 runs (10 atoms): 1,646 to 2,767 s each on 8 vCPUs (AMD EPYC, Intel Xeon).", "CCSD(T) in a triple-zeta basis, and MP2 in that and a quadruple-zeta one, in PySCF, 3 runs (8 to 10 atoms): 5,815 to 13,050 s each on 32 vCPUs (AMD EPYC, Intel Xeon).", "CCSD(T) in a triple-zeta basis, and MP2 in that and a quadruple-zeta one, in PySCF (9 atoms): 2,289 s on 16 vCPUs (AMD EPYC).", "CCSD(T) in a triple-zeta basis, and MP2 in that and a quadruple-zeta one, in PySCF, 2 runs (1 to 2 atoms): 2 to 4 s each on 4 vCPUs (AMD EPYC)."]}